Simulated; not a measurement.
{"property": "how strain changes a point defect's energies", "host": "θ-Al2O3", "formula": "Al2O3", "defect": "a vacancy of Al", "symbol": "v_Al", "method": "Plane-wave PAW DFT, in a supercell of 190 sites with one k-point away from Γ, Gaussian smearing of 0.01 eV and no symmetry, at 0 K and without vibrations, dispersion or spin–orbit coupling. Each charge starts from its own lowest site, structure and spin, which a search of many sites, rebonded shapes and random moves had found in r²SCAN and HSE06, without strain and with an older build. HSE06 relaxed the atoms to 0.005 eV/Å without strain, and to 0.01 at each strain of the series. DD-r²SCAN and r²SCAN each moved the atoms again, without strain. Each method has its own lattice and elastic constants, and its cutoff's middle is 510 eV in HSE06, 570 eV in DD-r²SCAN and 570 eV in r²SCAN. DD-r²SCAN is a dielectric-dependent global hybrid on r²SCAN, whose 33.2% of exact exchange is the inverse of r²SCAN's optical permittivity. Each relaxed cell was searched for lower electronic states, with an open shell's net spin held. A strained one starts from the unstrained structure and magnetic order, so another form may come lower under strain. Dipoles come from the stress less the perfect supercell's, averaged over the defect's own symmetry. Charged formation energies have Kumagai and Oba's correction, with r²SCAN's static permittivity and its slope in the strain. Their dipoles take the band edge's own slope, in place of the program's estimated offset.", "known_error": "Against measurements, and as a share of their mean size, HSE06 missed the volumes of 12 dopants in Si, Ge, GaAs and diamond by 20% on average, the pressure shifts of 16 levels in Si, Ge, GaAs and InP by 19%, and the traceless dipoles of 6 defects in Si and diamond by 26%, with every clear sign right. Most of those levels' shifts are largely the band's own. No other host was checked, and so no oxide or nitride.", "definitions": "Strain and stress are positive in tension. The conventional cell's a lies along x and its b in the plane of x and y, and tensors are listed as xx, yy, zz, yz, xz and xy. The elastic dipole is minus the formation energy's slope in the strain, with the atoms' chemical potentials fixed. The relaxation volume is that energy's slope in the pressure, where 1 Å³ is 6.24 meV/GPa. It's the crystal's change of volume at a fixed number of sites. An atom's listed neighbours are only its nearest, and may leave out bonds that are over about a tenth longer. So these volumes and the series leave out the new site that a vacancy's atom may take elsewhere, which its formation volume and enthalpy would include. A charged defect's values depend on where its electrons go, and have the Fermi level tied to the valence band's top unless they name the conduction band. Where a strain splits either edge, dipoles and slopes take its mean, while the series takes the highest valence state and the lowest conduction one. Under biaxial strain the crystal is a film on the named plane with a free face, and under uniaxial stress a bar along the named direction with free sides, both by linear elasticity. The values hold only for the printed form and its copies under the host's symmetry. Any form on an unlike site or along an unlike bond wasn't strained, though it can lie close in energy and have slopes of the other sign.", "notes": ["At the charge -3: The search had doubts of its own about this state, such as a rearranged host or a poor fit to a point charge.", "By the search it can also take the charge 0, +1 and +2, at which it wasn't strained.", "All the methods share a supercell and k-point that needn't have the host's symmetry. Where an unpaired electron has nearly equal orbitals to choose from, that can pick one or turn the dipole."], "host_crystal": {"space_group": "C2/m", "a_b_c_Å": {"HSE06": [11.802, 2.908, 5.615], "DD-r²SCAN": [11.706, 2.886, 5.578], "r²SCAN": [11.809, 2.91, 5.621]}, "β_in_HSE06_degrees": 104.1, "volume_per_atom_Å3": {"HSE06": 9.35, "DD-r²SCAN": 9.14, "r²SCAN": 9.37}, "bulk_modulus_GPa": {"HSE06": 203, "DD-r²SCAN": 219, "r²SCAN": 203}, "elastic_constants_in_HSE06_GPa": {"C11": 295, "C12": 123, "C13": 148, "C15": -30, "C22": 427, "C23": 72, "C25": 16, "C33": 443, "C35": 16, "C44": 81, "C46": 23, "C55": 112, "C66": 132}, "band_gap_eV": {"HSE06": 6.6, "DD-r²SCAN": 8.9, "r²SCAN": 5.57}, "gap_under_pressure_meV_per_GPa": {"HSE06": 45.4, "DD-r²SCAN": 45.2, "r²SCAN": 44.9}, "dipole_to_add_per_unit_charge_for_the_conduction_band_in_HSE06_eV": [8.7, 9.1, 10.5, 0.0, -1.7, 0.0]}, "states": [{"charge": -1, "net_spin_μB": 2, "structure_in_HSE06": {"point_group_within_0.04_Å": "2/m", "in_words": "One Al lies between the sites, with 6 O at 1.89 to 1.96 Å. A site of Al, which in the perfect crystal has 4 neighbours at a mean 1.76 Å, is empty, with 4 O at 1.74 to 1.90 Å from its middle. A second has the same distances. The largest moments, in μB, are 0.83 on O and 0.83 on O.", "nearest_atoms_Å": ["Al 0.00 0.00 0.00", "O -0.34 1.38 1.25", "O 0.34 -1.38 -1.25", "O 0.34 1.38 -1.25", "O -0.34 -1.38 1.25", "O 1.14 -0.01 3.42", "O -1.14 0.01 -3.42", "O 1.94 0.00 0.21", "O -1.95 0.00 -0.21"]}, "Bader_charges_and_volumes_in_HSE06": "Al +2.60 e and 3.2 Å³; the perfect host's Al +2.58 e and 3.3 Å³; the perfect host's O -1.72 e and 13.4 Å³", "elastic_dipole_eV": {"HSE06": [-0.8, -12.7, 4.9, 0.0, -5.0, 0.0], "DD-r²SCAN": [-1.1, -13.5, 4.3, 0.0, -4.8, 0.0], "r²SCAN": [-1.2, -13.1, 3.7, 0.0, -5.2, 0.0]}, "relaxation_volume_Å3": {"HSE06": -2.5, "DD-r²SCAN": -2.7, "r²SCAN": -2.9}, "relaxation_volume_with_the_Fermi_level_at_the_conduction_band_Å3": {"HSE06": -9.7, "DD-r²SCAN": -9.9, "r²SCAN": -10.1}, "slopes_of_the_formation_energy": {"meV_per_%_of_biaxial_strain": {"(0 0 1)": {"HSE06": 169, "DD-r²SCAN": 178, "r²SCAN": 172}}, "meV_per_%_of_strain_under_uniaxial_stress": {"[1 0 0]": {"HSE06": 9, "DD-r²SCAN": 8, "r²SCAN": 9}}}}, {"charge": -2, "net_spin_μB": 1, "structure_in_HSE06": {"point_group_within_0.04_Å": "1", "in_words": "One Al lies between the sites, with 6 O at 1.84 to 1.96 Å. One Al lies between the sites, with 4 O at 1.80 to 1.84 Å and 2 O at 2.07 to 2.08 Å. A site of Al, which in the perfect crystal has 4 neighbours at a mean 1.76 Å, is empty, with 4 O at 1.75 to 1.87 Å from its middle. A site of Al, which in the perfect crystal has 4 neighbours at a mean 1.76 Å, is empty, with 2 O at 1.67 to 1.68 Å and 2 O at 1.83 to 1.88 Å from its middle. A site of Al, which in the perfect crystal has 4 neighbours at a mean 1.76 Å, is empty, with 3 O at 1.74 to 1.80 Å and 1 O at 1.97 Å from its middle. The largest moments, in μB, are 0.83 on O.", "nearest_atoms_Å": ["Al -0.21 -0.01 1.56", "Al 0.55 0.01 -1.40", "O 0.22 1.31 0.00", "O 0.21 -1.31 0.01", "O -1.85 0.00 0.81", "O 0.89 -1.39 -2.54", "O 0.89 1.42 -2.54", "O -0.41 1.43 2.70", "O -0.41 -1.44 2.70", "O 1.55 -0.01 2.08", "O -1.37 0.00 -1.61", "O -0.57 0.01 -4.76", "O 2.49 0.01 -1.12", "O -2.87 -0.01 3.89"]}, "Bader_charges_and_volumes_in_HSE06": "Al +2.59 e and 3.1 Å³; Al +2.58 e and 3.1 Å³", "elastic_dipole_eV": {"HSE06": [3.8, -18.6, 9.2, 0.3, -3.2, 0.1], "DD-r²SCAN": [3.3, -20.1, 8.9, 0.3, -2.9, 0.1], "r²SCAN": [3.3, -18.7, 8.3, 0.3, -2.7, 0.1]}, "relaxation_volume_Å3": {"HSE06": -1.4, "DD-r²SCAN": -1.8, "r²SCAN": -1.8}, "relaxation_volume_with_the_Fermi_level_at_the_conduction_band_Å3": {"HSE06": -15.9, "DD-r²SCAN": -16.3, "r²SCAN": -16.1}, "slopes_of_the_formation_energy": {"meV_per_%_of_biaxial_strain": {"(0 0 1)": {"HSE06": 200, "DD-r²SCAN": 220, "r²SCAN": 201}}, "meV_per_%_of_strain_under_uniaxial_stress": {"[1 0 0]": {"HSE06": -45, "DD-r²SCAN": -45, "r²SCAN": -45}}}}, {"charge": -3, "net_spin_μB": 0, "structure_in_HSE06": {"point_group_within_0.1_Å": "m", "in_words": "One Al lies between the sites, with 6 O at 1.83 to 1.98 Å. One Al lies between the sites, with 4 O at 1.81 to 1.85 Å and 2 O at 2.06 to 2.07 Å. A site of Al, which in the perfect crystal has 4 neighbours at a mean 1.76 Å, is empty, with 4 O at 1.79 to 1.91 Å from its middle. A site of Al, which in the perfect crystal has 4 neighbours at a mean 1.76 Å, is empty, with 2 O at 1.67 to 1.68 Å and 2 O at 1.84 to 1.88 Å from its middle. A site of Al, which in the perfect crystal has 4 neighbours at a mean 1.76 Å, is empty, with 3 O at 1.73 to 1.80 Å and 1 O at 1.98 Å from its middle.", "nearest_atoms_Å": ["Al -0.21 -0.01 1.56", "Al 0.54 0.01 -1.40", "O 0.21 1.30 0.02", "O 0.21 -1.31 0.02", "O -1.86 0.00 0.82", "O -0.41 1.42 2.70", "O 0.91 -1.41 -2.50", "O -0.41 -1.45 2.70", "O 0.90 1.44 -2.50", "O 1.55 -0.01 2.09", "O -1.37 0.00 -1.60", "O 2.50 0.01 -1.11", "O -0.63 0.00 -4.78", "O -2.88 0.00 3.89"]}, "Bader_charges_and_volumes_in_HSE06": "Al +2.59 e and 3.2 Å³; Al +2.58 e and 3.1 Å³", "elastic_dipole_eV": {"HSE06": [3.6, -17.6, 12.6, 0.0, -3.2, 0.0], "DD-r²SCAN": [2.8, -19.3, 12.7, 0.0, -3.0, 0.0], "r²SCAN": [3.4, -17.5, 11.8, 0.0, -2.4, 0.0]}, "relaxation_volume_Å3": {"HSE06": -0.5, "DD-r²SCAN": -1.1, "r²SCAN": -0.7}, "relaxation_volume_with_the_Fermi_level_at_the_conduction_band_Å3": {"HSE06": -22.3, "DD-r²SCAN": -22.8, "r²SCAN": -22.3}, "slopes_of_the_formation_energy": {"meV_per_%_of_biaxial_strain": {"(0 0 1)": {"HSE06": 210, "DD-r²SCAN": 236, "r²SCAN": 205}}, "meV_per_%_of_strain_under_uniaxial_stress": {"[1 0 0]": {"HSE06": -30, "DD-r²SCAN": -26, "r²SCAN": -33}}}}], "levels": [{"transition": "(-1/-2)", "above_the_valence_band_eV": {"HSE06": 1.85, "DD-r²SCAN": 3.17, "r²SCAN": 1.12}, "growth_of_its_distance_from_the_valence_band_meV_per_GPa": {"HSE06": 7, "DD-r²SCAN": 5, "r²SCAN": 7}, "growth_of_its_distance_from_the_conduction_band_meV_per_GPa": {"HSE06": 39, "DD-r²SCAN": 40, "r²SCAN": 38}}, {"transition": "(-2/-3)", "above_the_valence_band_eV": {"HSE06": 2.5, "DD-r²SCAN": 3.79, "r²SCAN": 1.69}, "growth_of_its_distance_from_the_valence_band_meV_per_GPa": {"HSE06": 5, "DD-r²SCAN": 5, "r²SCAN": 7}, "growth_of_its_distance_from_the_conduction_band_meV_per_GPa": {"HSE06": 40, "DD-r²SCAN": 41, "r²SCAN": 38}}], "agreement_of_the_methods": "Each of the defect's volumes and slopes has 3 methods. Of the 16 that aren't close to zero, they agree on every sign, and their range is a median 11% of the largest size. They agree on the order of the charges' volumes.", "series_in_HSE06": {"hydrostatic_pressure": {"volume_change_%": [-1.5, 0.0, 1.5], "pressure_GPa": [3.14, 0.0, -2.96], "band_gap_eV": [6.74, 6.601, 6.464], "charge_-1": {"change_in_formation_energy_meV": [-55, 0, 41], "mean_distance_from_an_empty_site_of_Al_to_its_neighbours_less_any_that_has_left_its_site_Å": [1.796, 1.813, 1.831]}, "charge_-2": {"change_in_formation_energy_meV": [-37, 0, 20], "mean_distance_from_an_empty_site_of_Al_to_its_neighbours_less_any_that_has_left_its_site_Å": [1.786, 1.801, 1.816]}, "charge_-3": {"change_in_formation_energy_meV": [-24, 0, 6], "mean_distance_from_an_empty_site_of_Al_to_its_neighbours_less_any_that_has_left_its_site_Å": [1.795, 1.809, 1.824]}, "(-1/-2)_above_the_valence_band_eV": [1.871, 1.853, 1.832], "(-2/-3)_above_the_valence_band_eV": [2.518, 2.505, 2.491]}, "biaxial_strain_on_(0 0 1)": {"strain_%": [-2.0, -1.0, 0.0, 1.0, 2.0], "stress_GPa": [-8.42, -4.26, 0.0, 4.25, 8.42], "volume_change_per_unit_strain": 1.5, "band_gap_eV": [6.832, 6.719, 6.601, 6.475, 6.341], "rise_of_the_valence_top_beyond_its_mean_slope_meV": [-4, 0, 0, 0, -1], "charge_-1": {"change_in_formation_energy_meV": [-341, -173, 0, 167, 321], "mean_distance_from_an_empty_site_of_Al_to_its_neighbours_less_any_that_has_left_its_site_Å": [1.796, 1.804, 1.813, 1.824, 1.835]}, "charge_-2": {"change_in_formation_energy_meV": [-454, -219, 0, 190, 346], "mean_distance_from_an_empty_site_of_Al_to_its_neighbours_less_any_that_has_left_its_site_Å": [1.782, 1.791, 1.801, 1.812, 1.824]}, "charge_-3": {"change_in_formation_energy_meV": [-536, -247, 0, 200, 356], "mean_distance_from_an_empty_site_of_Al_to_its_neighbours_less_any_that_has_left_its_site_Å": [1.794, 1.801, 1.809, 1.82, 1.831]}, "(-1/-2)_above_the_valence_band_eV": [1.739, 1.806, 1.853, 1.876, 1.878], "(-2/-3)_above_the_valence_band_eV": [2.422, 2.477, 2.505, 2.514, 2.514]}, "uniaxial_stress_along_[1 0 0]": {"strain_%": [-1.0, 0.0, 1.0], "stress_GPa": [-2.06, 0.0, 2.1], "volume_change_per_unit_strain": 0.44, "band_gap_eV": [6.627, 6.601, 6.574], "charge_-1": {"change_in_formation_energy_meV": [-6, 0, 10], "mean_distance_from_an_empty_site_of_Al_to_its_neighbours_less_any_that_has_left_its_site_Å": [1.812, 1.813, 1.815]}, "charge_-2": {"change_in_formation_energy_meV": [42, 0, -46], "mean_distance_from_an_empty_site_of_Al_to_its_neighbours_less_any_that_has_left_its_site_Å": [1.798, 1.801, 1.803]}, "charge_-3": {"change_in_formation_energy_meV": [24, 0, -32], "mean_distance_from_an_empty_site_of_Al_to_its_neighbours_less_any_that_has_left_its_site_Å": [1.808, 1.809, 1.812]}, "(-1/-2)_above_the_valence_band_eV": [1.901, 1.853, 1.796], "(-2/-3)_above_the_valence_band_eV": [2.487, 2.505, 2.519]}}, "run_times": ["HSE06 relaxation and search for lower states of the perfect supercell, in the DFT code (190 atoms): 25 s on one H200.", "HSE06 relaxation and search for lower states, in the DFT code, 3 runs (189 atoms): 29 to 37 s each on one H200.", "HSE06 relaxations and searches for lower states under strain of the perfect supercell, in the DFT code, 3 runs (190 atoms): 43 to 73 s each on one H200.", "HSE06 relaxations and searches for lower states under strain, in the DFT code, 3 runs (189 atoms): 126 to 185 s each on one H200.", "DD-r²SCAN relaxation and search for lower states of the perfect supercell, in the DFT code (190 atoms): 34 s on one H200.", "DD-r²SCAN relaxation and search for lower states, in the DFT code, 3 runs (189 atoms): 31 to 43 s each on one H200.", "r²SCAN relaxation and search for lower states of the perfect supercell, in the DFT code (190 atoms): 121 s on 8 vCPUs (AMD EPYC).", "r²SCAN relaxation and search for lower states, in the DFT code, 3 runs (189 atoms): 118 to 187 s each on 8 vCPUs (AMD EPYC)."]}